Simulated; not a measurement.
{"series": "Pairs of La on a site of Zr with a defect on a site of O in polar Hf0.5Zr0.5O2 with its cations ordered, at the charge -1", "what_changes": "the partner", "about": "These values are gathered from the members' own records, and the series may have further members that aren't given here. A pair of members is compared in the methods that have both. The methods disagree on it if two put it in opposite orders, each by more than any stated margin, and it's otherwise too close to tell if one is within that margin. Signs are counted likewise. A percentage is null where the mean size is within the margin. Agreement between methods doesn't show that they're right.", "quantities": [{"quantity": "the relaxation volume with the Fermi level tied to the valence band's edge, in Å³", "methods_and_checks": ["Plane-wave PAW DFT, from supercells' stresses, with each method on its own lattice. Against measurements, and as a share of their mean size, HSE06 missed the volumes of 12 dopants in Si, Ge, GaAs and diamond by 20% on average, the pressure shifts of 16 levels in Si, Ge, GaAs and InP by 19%, and the traceless dipoles of 6 defects in Si and diamond by 26%, with every clear sign right. Most of those levels' shifts are largely the band's own. No other host was checked, and so no oxide or nitride."], "members": [{"member": "C on a site of O", "HSE06": 16.3, "DD-r²SCAN": 16.5, "r²SCAN": 16.4}, {"member": "a vacancy of O", "HSE06": 9.4, "DD-r²SCAN": 9.4, "r²SCAN": 9.2}], "agreement": {"margin": 0.7, "all methods": {"on_each_member's_sign": {"agree": 2, "disagree": 0}, "on_each_pair's_order": {"agree": 1, "disagree": 0}}, "DD-r²SCAN against HSE06": {"on_each_member's_sign": {"agree": 2, "disagree": 0}, "on_each_pair's_order": {"agree": 1, "disagree": 0}, "mean_difference": 0.1, "mean_absolute_difference_as_percent_of_the_mean_size": 0.8, "mean_absolute_difference_in_changes_between_members_as_percent_of_their_mean_size": 2.9}, "r²SCAN against HSE06": {"on_each_member's_sign": {"agree": 2, "disagree": 0}, "on_each_pair's_order": {"agree": 1, "disagree": 0}, "mean_difference": -0.05, "mean_absolute_difference_as_percent_of_the_mean_size": 1.2, "mean_absolute_difference_in_changes_between_members_as_percent_of_their_mean_size": 4.3}}}]}